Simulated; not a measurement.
{"property": "nucleation of a metal on a surface: a small cluster, flat against heaped", "metal": "In", "atoms": 6, "substrate": "bare rutile TiO₂(110)", "series": ["In clusters on bare rutile TiO₂(110), by the number of atoms", "Clusters of 6 atoms on bare rutile TiO₂(110), by the metal", "Clusters of 6 In atoms, by the substrate"], "slab": "The slab was cut from the bulk crystal, with 3 trilayers, of which the lowest is held. Its back has split water, which stands in for the crystal below. Its cell has 126 atoms. Binding on this face swings with the number of layers. The slab's highest filled level lies in its lower half, about 0.3 eV inside the upper half's gap.", "method": "Plane-wave PAW DFT, with a dipole correction, a 2×2 k-mesh and 0.03 eV of Gaussian smearing, from which the energies are extrapolated to none. r²SCAN+rVV10 (cutoff 570 eV) chose the structures. PBEsol (510 eV) and rev-vdW-DF2 (510 eV) relaxed those again wherever they give a value, with no wider search. All are on r²SCAN+rVV10's lattice. HSE06+D3(BJ) (510 eV) gives single points on r²SCAN+rVV10's structures. In the DFT code each final energy had a search for lower electronic states with collinear spins, which doesn't try every magnetic order. There is no spin–orbit, zero-point or thermal term, and no vibrations were calculated. The free atom is in each method's lowest state, which needn't be the real atom's.", "search": "The learned potentials PET-MAD-S v1.6.0 and PET-OMat-S v1.0.0 (with D3) and a third one relaxed 570 random, grown and altered starts, and any that split or came within 4.3 Å of its periodic image was dropped. r²SCAN+rVV10 at 450 eV on a 1×1 k-mesh shifted off Γ began to relax 22 of their low structures, and went on with 8, of which 3 had the full settings. A potential also chose some of the relaxations' steps, but every structure here ends on DFT's own forces (at most 0.06 eV/Å, or 0.08 in the other relaxed methods).", "definitions": "A cluster is heaped if an atom sits on top of others, or stands over 1.2 Å above one and clearly further from the slab, so an upright one counts. Any other is called flat, and can be tilted, puckered or even three-dimensional. Either may be a saddle. One under which a bond of the slab has parted counts apart, as reacted. Reactions, alloying and defects weren't searched for. But for their difference, the energies are of the lower of flat and heaped, and a positive binding is a gain.", "known_errors": "This method missed our own marks against measurements. In r²SCAN+rVV10, dimers' binding on metals had a median error of 47% (0.09 eV; always guessing the measured median gives 34%), too strong in 6 of 14, with the right sign in 10 of 11 changes over 0.1 eV. Lone atoms' binding, nearly all on metals, had a median error of 26% (0.53 eV; always guessing the measured median gives 15%), too strong in 21 of 26, with the right sign in 48 of 62 changes over 0.1 eV. Whether the flat cluster of six is the lower gave the observed wetting in 50 of 59 pairs, and wrongly said 'wets' in 9 and 'does not wet' in 0, while guessing that metals alone are wetted gets 50. No nitride, silica or passivated face was among these. A search of twice the effort from another seed, on 25 random pairs of this sort, ended over 0.1 eV lower for 8 of 129 structures and as much higher for 1 (by at most 1.2 eV, or 11% of that one's binding against free atoms). It found 6 forms that the first hadn't, and missed 3. With a denser mesh (and a metal one layer thicker) or a wider sheet, the binding per atom of 12 clusters of four against free atoms moved by at most 0.09 eV (2%). Heaped less flat moved by at most 0.11 eV (10% of its mean size), but for one case whose new search missed the lowest heap, by 2.0 eV.", "doubts": ["Some of these results are doubtful; see the notes after them."], "note": "Its flat form's atoms differ in height by 0.9 Å, so that form isn't a level layer.", "energies_eV": {"heaped less flat, for the whole cluster (positive if flat is lower)": {"r²SCAN+rVV10": 0.32, "PBEsol": -0.04, "HSE06+D3(BJ)": 0.17}, "binding per atom, against lone adatoms": {"r²SCAN+rVV10": -0.43, "PBEsol": -0.44, "rev-vdW-DF2": -0.53, "HSE06+D3(BJ)": -0.23}, "binding of the last atom, against a lone adatom": {"r²SCAN+rVV10": -0.78, "PBEsol": -0.57, "rev-vdW-DF2": -0.85}, "binding per atom, against free atoms": {"r²SCAN+rVV10": 2.29, "PBEsol": 2.24, "rev-vdW-DF2": 2.15, "HSE06+D3(BJ)": 2.16}, "binding against two clusters, of 4 and 2 atoms": {"r²SCAN+rVV10": -0.93, "PBEsol": -0.77, "HSE06+D3(BJ)": -0.7}, "binding against two clusters, of 3 and 3 atoms": {"r²SCAN+rVV10": -1.07, "PBEsol": -0.93}}, "agreement_on_the_sign": {"heaped less flat, for the whole cluster (positive if flat is lower)": "too close to tell, as a value is within 0.05 eV of zero", "binding per atom, against lone adatoms": "all 4 methods agree"}, "changes_of_form": ["In rev-vdW-DF2 the heaped cluster fell apart."], "structures_in_r²SCAN+rVV10": {"surface_cell_ang": [[10.97, 0.0], [3.31, 10.46]], "flat": {"shape": "three-dimensional", "raised_atoms": 0, "distances_between_neighbours_ang": [3.06, 3.07, 3.12, 3.16, 3.56, 3.65, 3.68], "each_atom's_nearest_in_the_slab_ang": ["O 2.30, O 2.61", "O 2.34, O 2.56", "O 2.24", "O 2.31, O 2.62", "O 2.33, O 2.60", "O 2.31, O 2.34"], "heights_over_the_clean_slab's_highest_atom_but_H_ang": [1.43, 1.35, 2.2, 1.44, 1.41, 1.54], "largest_move_of_a_slab_atom_but_H_ang": 0.29, "bader_charge_e": 2.82, "atoms'_Hirshfeld_moments_muB": [0.1, 0.0, 0.1, 0.0, 0.1, 0.0], "moment_of_the_cell_muB": 1.5, "work_function_eV": 3.72, "binding_within_the_cluster_lifted_off_and_frozen_eV": 6.99, "binding_of_that_frozen_cluster_to_the_slab_eV": 6.74, "distance_to_its_periodic_image_ang": 5.0, "atoms_from_its_middle_ang": ["In 3.33 -0.92 -0.13", "In 1.12 2.02 -0.21", "In 0.31 -0.81 0.64", "In -0.49 -3.77 -0.12", "In -2.66 -0.83 -0.16", "In -1.61 4.31 -0.02"], "nearest_slab_atoms_ang": ["O 0.35 -0.94 -1.59", "O 2.67 0.82 -1.48", "O -2.00 -2.65 -1.45", "O -1.11 5.98 -1.53", "O -3.40 4.33 -1.53", "O 0.35 1.55 -2.61", "O -2.01 -0.18 -2.59", "O 2.72 -1.67 -2.55", "O 0.34 -3.42 -2.58", "O -1.11 3.54 -2.59", "Ti -2.37 5.25 -2.89", "Ti 0.79 3.52 -2.94", "O 5.06 0.09 -2.58", "O -4.37 -1.95 -2.61", "O 2.73 3.30 -2.68", "Ti -4.02 -0.05 -2.97", "O -2.00 -5.14 -2.62", "Ti 4.72 -1.78 -2.98", "Ti -0.05 -5.35 -2.98", "Ti 1.54 -0.04 -2.84", "Ti -0.83 -1.77 -2.85"]}, "heaped": {"shape": "three-dimensional", "raised_atoms": 1, "distances_between_neighbours_ang": [2.95, 2.99, 3.02, 3.11, 3.13, 3.56, 3.62, 3.65], "each_atom's_nearest_in_the_slab_ang": ["O 2.20", "O 2.29, O 2.49", "O 2.25, O 2.32, O 2.38", "O 2.28, O 2.33, O 2.38", "O 2.61", "O 4.67"], "heights_over_the_clean_slab's_highest_atom_but_H_ang": [2.04, 1.93, 1.25, 1.23, 1.44, 3.42], "largest_move_of_a_slab_atom_but_H_ang": 0.33, "bader_charge_e": 2.69, "atoms'_Hirshfeld_moments_muB": [0.2, 0.3, 0.1, 0.0, 0.2, 0.0], "moment_of_the_cell_muB": 2.5, "work_function_eV": 3.91, "binding_within_the_cluster_lifted_off_and_frozen_eV": 7.82, "binding_of_that_frozen_cluster_to_the_slab_eV": 5.58, "distance_to_its_periodic_image_ang": 5.0, "atoms_from_its_middle_ang": ["In -0.54 -3.53 0.16", "In -2.81 1.95 0.05", "In 2.76 -0.63 -0.64", "In 0.72 2.39 -0.66", "In -1.15 -0.63 -0.44", "In 1.02 0.45 1.54"], "nearest_slab_atoms_ang": ["O 0.07 -4.29 -1.82", "O 2.47 -2.49 -1.86", "O 0.98 4.31 -1.85", "O -3.73 0.99 -1.83", "O 4.73 -0.81 -1.84", "O 1.02 1.91 -2.92", "O -1.34 2.66 -1.83", "O 2.47 -0.06 -2.94", "O -1.34 0.19 -2.92", "Ti -0.28 3.65 -3.17", "Ti 3.74 -1.79 -3.26", "O 0.12 -1.80 -2.99", "Ti -1.91 -1.77 -3.23", "Ti -2.54 1.74 -3.13"]}}, "states_in_HSE06+D3(BJ)": {"flat": {"moment_of_the_cell_muB": 0.0, "work_function_eV": 3.58}, "heaped": {"moment_of_the_cell_muB": 3.1, "work_function_eV": 3.85}, "clean slab": {"band_edges_from_the_vacuum_on_a_2x2_mesh_through_Gamma_eV": [-8.27, -4.88]}, "D3's_part_of_heaped_less_flat_which_can_jump_with_coordination_eV": 0.21}, "lone_adatom": {"binding_against_the_free_atom_eV": {"r²SCAN+rVV10": 2.72, "PBEsol": 2.68, "rev-vdW-DF2": 2.68, "HSE06+D3(BJ)": 2.39}, "in_r²SCAN+rVV10": {"each_atom's_nearest_in_the_slab_ang": ["O 2.29, O 2.29"], "heights_over_the_clean_slab's_highest_atom_but_H_ang": [1.82], "largest_move_of_a_slab_atom_but_H_ang": 0.25, "bader_charge_e": 0.8, "atoms'_Hirshfeld_moments_muB": [0.0], "moment_of_the_cell_muB": 0.0, "work_function_eV": 4.33}}, "free_atom's_unpaired_electrons": {"r²SCAN+rVV10": 1.0, "PBEsol": 1.0, "rev-vdW-DF2": 1.0, "HSE06+D3(BJ)": 1.0}, "clean_slab_in_r²SCAN+rVV10": {"band_edges_from_the_vacuum_on_a_2x2_mesh_through_Gamma_eV": [-7.53, -5.3]}, "other_runs": "Those of the lone adatom, the clean slab and the other references are in this pair's record of two atoms, and each smaller cluster's in its own.", "notes_on_the_results": {"doubts": ["With 4, 5 and 6 In a learned potential gave a lower structure that came too near its periodic image, such as an endless chain, so a larger cell may hold a lower and longer shape.", "The program questioned the state or energy of the lone adatom in HSE06+D3(BJ) (excitonic_instability), the flat cluster in HSE06+D3(BJ) (excitonic_instability, unconfirmed_state) and the heaped cluster in HSE06+D3(BJ) (excitonic_instability)."]}, "run_times": ["relaxations with a learned potential, and not DFT, 5 runs (132 atoms): 2 to 35 s each on one shared H100.", "search for a cluster's structures on the learned potential PET-MAD-S v1.6.0 (132 atoms): 1,760 s on 8 vCPUs (AMD EPYC).", "search for a cluster's structures on the learned potential PET-OMat-S v1.0.0 (132 atoms): 1,281 s on 8 vCPUs (AMD EPYC).", "r²SCAN+rVV10 points of a first look at a cluster, in the DFT code, 10 runs (132 atoms): 13 to 18 s each on one H100.", "r²SCAN+rVV10 points of a first look at a cluster (first steps chosen on PET-MAD-S v1.6.0, corrected to them), in the DFT code, 6 runs (132 atoms): 23 to 27 s each on one H100.", "r²SCAN+rVV10 points of a first look at a cluster (first steps chosen on PET-OMat-S v1.0.0, corrected to them), in the DFT code, 6 runs (132 atoms): 23 to 34 s each on one H100.", "r²SCAN+rVV10 points that relax a cluster (first steps chosen on PET-MAD-S v1.6.0, corrected to them), in the DFT code, 5 runs (132 atoms): 27 to 61 s each on one H100.", "r²SCAN+rVV10 points that relax a cluster, in the DFT code (132 atoms): 57 s on one H100.", "r²SCAN+rVV10 points that relax a cluster (first steps chosen on PET-OMat-S v1.0.0, corrected to them), in the DFT code, 2 runs (132 atoms): 23 to 58 s each on one H100.", "r²SCAN+rVV10 points that relax a cluster, with the search for lower states (first steps chosen on PET-MAD-S v1.6.0, corrected to them), in the DFT code, 2 runs (132 atoms): 53 to 85 s each on one H100.", "r²SCAN+rVV10 points that relax a cluster, with the search for lower states (first steps chosen on PET-OMat-S v1.0.0, corrected to them), in the DFT code (132 atoms): 89 s on one H100.", "PBEsol points that relax a cluster, with the search for lower states (first steps chosen on PET-MAD-S v1.6.0, corrected to them), in the DFT code (132 atoms): 81 s on one H100.", "rev-vdW-DF2 points that relax a cluster, with the search for lower states (first steps chosen on PET-MAD-S v1.6.0, corrected to them), in the DFT code (132 atoms): 57 s on one H100.", "HSE06+D3(BJ) single point of a cluster on its slab, with the search for lower states, in the DFT code, 2 runs (132 atoms): 280 to 310 s each on one H100.", "r²SCAN+rVV10 single points of a cluster lifted off its slab, with the search for lower states, in the DFT code, 2 runs (6 atoms): 17 to 20 s each on one H100.", "PBEsol points that relax a cluster, with the search for lower states (first steps chosen on PET-OMat-S v1.0.0, corrected to them), in the DFT code (132 atoms): 84 s on one H100.", "rev-vdW-DF2 points that relax a cluster, with the search for lower states (first steps chosen on PET-OMat-S v1.0.0, corrected to them), in the DFT code (132 atoms): 99 s on one H100."]}